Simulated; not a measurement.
{"formula": "Mg2RhO2(BO3)", "space_group": "Pbam", "property": "Bader charges", "method": {"name": "r²SCAN, with Bader's analysis of the density", "program": "our DFT code", "known_error": "In our tests on over 100 crystals, our DFT code's and VASP's mean charges of an element differed by 0.01 e in the median, and by about 0.3 e at most, in perchlorates, where our DFT code's match a calculation with all the electrons."}, "notes": ["Sites are numbered by element in the order of the structure's list, and are given only where an element's atoms differ by 0.05 e or more.", "A Bader charge is not an oxidation state: in a salt it's usually smaller, and in an alloy it also counts how the atoms share the space.", "Our own script averages the atoms' charges, and gives any maximum of the density on a bond between two like atoms of a non-metal or metalloid to those atoms.", "The remaining notes are on the crystal's structure and ground state.", "In our tests on compounds of Rh, Ir, Pd, Pt or Au with oxygen or a halogen, the gap in r²SCAN was typically 30 to 50% narrower than HSE06's, which may itself be too wide."], "structure": {"cell": {"a": 9.201, "b": 12.188, "c": 3.093}, "sites": [["Mg", "2a", 0, 0, 0], ["Mg", "2d", 0, 0.5, 0.5], ["Mg", "4g", 0.0026, 0.2818, 0], ["Rh", "4h", 0.2437, 0.1114, 0.5], ["B", "4h", 0.229, 0.8595, 0.5], ["O", "4g", 0.1072, 0.1421, 0], ["O", "4g", 0.1137, 0.577, 0], ["O", "4h", 0.123, 0.358, 0.5], ["O", "4h", 0.1481, 0.9563, 0.5], ["O", "4h", 0.1498, 0.7625, 0.5]], "relaxed_in": "r²SCAN", "starting_structure": "a guess, made by putting other elements into another crystal's structure, and relaxing or resizing it with learned potentials"}, "values": {"mean_charges_e": {"Mg": 1.76, "Rh": 1.32, "B": 2.41, "O": -1.45}, "charges_of_unlike_sites_e": {"O1": -1.24, "O2": -1.32, "O3": -1.68, "O4": -1.51, "O5": -1.51}, "mean_basin_volumes_Å3": {"Mg": 4.5, "Rh": 11.9, "B": 1.6, "O": 12.8}}, "ground_state": {"method": "r²SCAN", "program": "our DFT code", "energy_above_hull_meV_per_atom": 0, "magnetic_order": "none"}, "run_times": {"this_property": ["Our DFT code, r²SCAN single point with Bader charges (36 atoms, 108 k-points): 19 s on 16 vCPUs (AMD EPYC)."]}}